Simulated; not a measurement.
{"formula": "KCrZrS4", "space_group": "Pm", "property": "magnetic ground state among collinear orders", "method": {"name": "r²SCAN", "program": "dft", "known_error": "On insulators without a U in our tests, it told rightly whether a magnet has a net moment or is an antiferromagnet in 124 of 135, missed measured ordered moments by 0.4 μB on average, and gave an order to 9 of 22 that really have none. Its competing phases and elements may have used any of our builds. Put on one zero, their energies agreed within 0.13 meV per atom in nine of ten, but about one magnetic run in fifty ended in another state."}, "notes": ["The moments are spins alone, and a site's is that within a sphere whose radius is about 0.4 of its atom's shortest bond.", "A label such as S3 counts that element's sites, in the structure's order."], "caution": "Some of these results are doubtful; see the notes after them.", "structure": {"cell": {"a": 6.143, "b": 3.663, "c": 7.861, "beta": 104.99}, "sites": [["K", "1a", 0, 0, 0], ["Cr", "1a", 0.1425, 0, 0.5073], ["Zr", "1b", 0.6427, 0.5, 0.5034], ["S", "1a", 0.53, 0, 0.693], ["S", "1a", 0.7576, 0, 0.3161], ["S", "1b", 0.0533, 0.5, 0.6857], ["S", "1b", 0.2319, 0.5, 0.3274]], "relaxed_in": "r²SCAN", "starting_structure": "a guess, made by putting other elements into another crystal's structure, and relaxing or resizing it with learned potentials"}, "values": {"magnetic_order": "antiferromagnetic", "kind_of_order_is_decided_in_this_method": true, "net_moment_μB_per_formula_unit": 0.0, "site_moments_μB": {"Cr": [2.77, -2.77], "S3": [0.04, -0.04], "S4": [0.04, -0.04]}, "list_of_orders": [{"order": "the ground state's order (spins opposed in none of the Cr–Cr pairs at 3.66 Å, all at 6.14 Å and none at 7.86 Å)", "energy_meV_per_magnetic_atom": -8.3}, {"order": "spins opposed in none of the Cr–Cr pairs at 3.66 Å, all at 6.14 Å and all at 7.86 Å", "energy_meV_per_magnetic_atom": -8.3}, {"order": "spins opposed in none of the Cr–Cr pairs at 3.66 Å, none at 6.14 Å and all at 7.86 Å", "energy_meV_per_magnetic_atom": 0.0}, {"order": "parallel spins", "energy_meV_per_magnetic_atom": 0}, {"order": "spins opposed in all of the Cr–Cr pairs at 3.66 Å, none at 6.14 Å and all at 7.86 Å", "energy_meV_per_magnetic_atom": 16.0}]}, "ground_state": {"method": "r²SCAN", "program": "dft", "energy_above_hull_meV_per_atom": 0}, "notes_on_the_results": {"notes": ["By their coarse meshes of k-points, the list's energies can be several meV off.", "Spins are parallel out to 3.66 Å, and opposed in all of the Cr–Cr pairs at 6.14 Å and in all at 7.15 Å. The spins form alternating (100) layers, 5.9 Å apart.", "This is the lowest state found from 11 collinear starts. The list's distances and energies, per Cr, are from rougher runs with fewer k-points, on the structure relaxed from parallel spins. With the full k-points, and relaxed only where that promised a gain, this state lies 8.1 meV per Cr below parallel spins. Relaxing this order promised next to no gain, so its structure is the one to which the parallel start relaxed. The list leaves out further states, from +5.3 up.", "Without a U, the gap in r²SCAN of a compound with moments on an open d shell can be several times too narrow."]}}